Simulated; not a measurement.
{"material": "P-42₁m BaSe₃(101) on R-3m Sb₂Te₃(0001)", "family": "junctions of semiconductors and insulators", "design": {"substrate": "Sb2Te3", "film": "BaSe3", "fit": 1}, "method": "One abrupt interface between two stoichiometric slabs in vacuum, at 0 K, with the film strained to the substrate. Indices are on the axes of each space group's standard setting. Each crystal was relaxed beforehand in r²SCAN+rVV10 in VASP. The learned potential PET-MAD ranked its faces and endings, and with D3 chose the arrangement, and but for magnetic metals and some other magnets set the film's thinning and inner displacements and each slab's far face, which DFT holds as they are. r²SCAN+rVV10 in our DFT code (PAW, 480 eV, dipole correction) relaxed up to 6 Å on each side of the interface, and the same atoms of each slab alone, for up to three pairs of endings. The values are those of the pair with the highest work of separation less the cost of its two cuts, which is the potential's less what the bare slabs gain in DFT. Band edges are those of the unstrained bulk crystals in HSE06, plus any spin–orbit shift, lined up by the atoms' potentials in each slab's middle, and followed to the interface along any field there. The spin–orbit shifts of Sb₂Te₃ are HSE06's own, on that build. They're how far the whole zone's edges move, against the mean potential, when the coupling is turned on. The spin–orbit shifts of BaSe₃ are from r²SCAN in VASP.", "check_against_measurements": {"summary": "The valence offsets were compared with published measurements on 103 pairs, whatever face was measured, and the conduction offsets on 40, many of them derived from measured gaps. They were 0.91 and 0.93 eV off (root mean square). Half of the valence offsets were within 0.38 eV, but 19 missed by over 1 eV, and the worst by 3.9 eV. Sorted afterwards, those with a face that is said to be made neutral by a partly filled plane, or with a warning of a field, did no better than predicting no change, and those with a gap of over 6 eV were about 1.2 eV off. The work and the dipole are unchecked. About a fifth of the library was added after this comparison: most of its magnets, ordered alloys and semimetals, every crystal of over 24 atoms, and those with Pr, Nd or a noble gas.", "properties": {"valence offset": {"bar": "missed, with a mean error in a change of 0.92 eV, against a bar of 0.35 and 1.76 for predicting no change", "least_change_taken_as_resolved": "0.95 eV"}, "conduction offset": {"bar": "missed, with a mean error in a change of 0.70 eV, against a bar of 0.35 and 1.42 for predicting no change", "least_change_taken_as_resolved": "0.95 eV"}}}, "known_limit": "Our DFT code often warns that a k-mesh, which is shifted off Γ, lacks the crystal's symmetry. For 107 bulk crystals with that warning, the HSE06 gaps were within 0.1 eV of VASP's. Its effect on the slabs is untested.", "warnings": ["Nothing tests how far the two crystals would react in time, or whether this interface could be grown. Other faces, endings or oxygen contents can give very different values."], "caution": "Some of these results are doubtful; see the notes after them.", "substrate": {"formula": "Sb2Te3", "space_group": "R-3m", "lattice_lengths_A": [4.282, 4.282, 31.137], "face": "(0001)", "cells_in_the_ending": 1, "outer_planes_before_relaxing": "Te, Sb at 1.7 Å", "on_the_relaxed_bare_face": "each element's outermost atom lies at a depth of 0.0 Å for Te and 1.7 Å for Sb", "hse06_gap_eV": null, "r2scan_rvv10_gap_without_spin_orbit_coupling_eV": 0.32, "spin_orbit_coupling_included": true, "bare_ionisation_energy_eV": null, "bare_electron_affinity_eV": null}, "film": {"formula": "BaSe3", "space_group": "P-42_1m", "lattice_lengths_A": [7.308, 7.308, 4.229], "face": "(101)", "cells_in_the_ending": 1, "outer_planes_before_relaxing": "Se, Ba at 0.6 Å, Se₂ at 1.3 Å, Se₂ at 1.8 Å", "on_the_relaxed_bare_face": "each element's outermost atom lies at a depth of 0.0 Å for Se and 0.9 Å for Ba", "note": "The lattice lengths are the unstrained crystal's, and the bare levels the strained film's.", "hse06_gap_eV": 1.85, "r2scan_rvv10_gap_without_spin_orbit_coupling_eV": 1.33, "spin_orbit_coupling_included": true, "bare_ionisation_energy_eV": 5.15, "bare_electron_affinity_eV": 3.3}, "fit": "1 cell of BaSe₃(101) on 4 of Sb₂Te₃(0001), with [010] along [10-10], in 63.5 Å² and 116 atoms; the film is strained by +1.5% and +1.4% in the plane and −0.8% along its normal", "values": {"valence_offset_eV": null, "conduction_offset_eV": null, "work_of_separation_J_per_m2": 0.35, "shortest_distance_across_A": 3.29, "interface_dipole_eV": -0.24, "alignment": null}, "standard_errors": {}, "definitions": {"valence_offset_eV": "The film's valence edge less the substrate's.", "conduction_offset_eV": "The film's conduction edge less the substrate's.", "work_of_separation_J_per_m2": "The energy to part the interface into two relaxed slabs, with the film still strained.", "shortest_distance_across_A": "The shortest distance between an atom of the substrate and one of the film.", "interface_dipole_eV": "How far joining raises the film's levels against the substrate's, from where a common vacuum level puts them."}, "search": ["the learned potential PET-MAD, with D3's dispersion, relaxed 32 placings, and has a work of separation of 0.35 J/m² for this one", "Sb₂Te₃ ends, before relaxing and in one cell of its face, in Te, Sb at 1.7 Å", "BaSe₃ ends, before relaxing and in one cell of its face, in Se, Ba at 0.6 Å, Se₂ at 1.3 Å, Se₂ at 1.8 Å"], "other_endings": [], "bonding": "shortest distance across 3.29 Å (Se–Te, the film's atom first); contacts within 1.17 times their covalent radii and 0.7 Å of both atoms' shortest: Ba–Te 3.1 per nm² at 3.64–3.81 Å", "structure": {"cell_A": [[0.0, 7.417, 0.0], [-8.564, 0.0, 0.0], [0.0, 0.0, 69.12]], "symbols": "Te Sb Te Sb Te Te Sb Te Sb Te Te Sb Te Sb Te Te Sb Te Sb Te Te Sb Te Sb Te Te Sb Te Sb Te Te Sb Te Sb Te Te Sb Te Sb Te Te Sb Te Sb Te Te Sb Te Sb Te Te Sb Te Sb Te Te Sb Te Sb Te Se Ba Se Se Se Se Ba Se Se Ba Se Se Se Se Ba Se Se Ba Se Se Se Se Ba Se Se Ba Se Se Se Se Ba Se Se Ba Se Se Se Se Ba Se Se Ba Se Se Se Se Ba Se Se Ba Se Se Se Se Ba Se", "substrate_atoms": 60, "positions_from_the_learned_potential_A": [[-4.28, 0.0, 6.94], [-2.14, 1.24, 8.63], [-4.28, 2.47, 10.6], [-2.14, 3.71, 12.57], [-2.14, 1.24, 14.27], [-4.28, 2.47, 17.3], [-4.28, 0.0, 19.0], [-2.14, 1.24, 20.98], [-4.28, 2.47, 22.95], [-2.14, 3.71, 24.65], [-2.14, 1.24, 27.68], [-4.28, 2.47, 29.38], [-4.32, 7.41, 31.33], [-2.13, 1.28, 33.28], [-4.22, 2.48, 35.0], [-6.42, 3.71, 6.94], [-4.28, 4.95, 8.63], [-6.42, 6.18, 10.6], [-4.28, 7.42, 12.57], [-4.28, 4.94, 14.27], [-6.42, 6.18, 17.3], [-6.42, 3.71, 19.0], [-4.28, 4.94, 20.98], [-6.42, 6.18, 22.95], [-4.28, 7.42, 24.65], [-4.28, 4.94, 27.68], [-6.42, 6.18, 29.38], [-6.43, 3.72, 31.34], [-4.3, 4.98, 33.32], [-6.41, 6.22, 35.06], [-8.56, 0.0, 6.94], [-6.42, 1.24, 8.63], [-8.56, 2.47, 10.6], [-6.42, 3.71, 12.57], [-6.42, 1.24, 14.27], [-8.56, 2.47, 17.3], [-8.56, 0.0, 19.0], [-6.42, 1.24, 20.98], [-0.0, 2.47, 22.95], [-6.42, 3.71, 24.65], [-6.42, 1.24, 27.68], [-8.56, 2.47, 29.38], [-8.54, 7.41, 31.37], [-6.47, 1.19, 33.33], [-0.08, 2.42, 35.02], [-2.14, 3.71, 6.94], [-8.56, 4.95, 8.63], [-2.14, 6.18, 10.6], [-0.0, 7.42, 12.57], [-0.0, 4.94, 14.27], [-2.14, 6.18, 17.3], [-2.14, 3.71, 19.0], [-0.0, 4.94, 20.98], [-2.14, 6.18, 22.95], [-0.0, 7.42, 24.65], [-8.56, 4.94, 27.68], [-2.14, 6.18, 29.38], [-2.13, 3.71, 31.37], [-8.55, 4.88, 33.34], [-2.14, 6.19, 34.98], [-8.06, 7.06, 62.18], [-2.34, 0.94, 61.25], [-2.8, 4.65, 60.86], [-5.51, 2.32, 60.82], [-4.59, 6.16, 60.47], [-7.4, 0.92, 60.3], [-7.53, 4.78, 59.76], [-2.1, 3.32, 59.01], [-1.48, 6.97, 58.46], [-4.54, 1.01, 57.84], [-4.87, 4.74, 57.21], [-7.57, 2.44, 57.12], [-6.76, 6.14, 56.78], [-0.89, 1.03, 56.68], [-1.29, 4.72, 56.04], [-4.33, 3.3, 55.39], [-3.63, 7.0, 54.86], [-6.64, 1.0, 54.23], [-7.04, 4.71, 53.6], [-1.15, 2.44, 53.49], [-0.34, 6.14, 53.15], [-3.03, 1.03, 53.05], [-3.44, 4.72, 52.41], [-6.47, 3.3, 51.76], [-5.77, 7.0, 51.23], [-0.23, 1.0, 50.59], [-0.62, 4.71, 49.97], [-3.3, 2.44, 49.86], [-2.49, 6.14, 49.52], [-5.18, 1.03, 49.42], [-5.59, 4.72, 48.78], [-0.06, 3.3, 48.13], [-7.92, 7.0, 47.6], [-2.37, 1.0, 46.96], [-2.77, 4.71, 46.33], [-5.45, 2.44, 46.23], [-4.64, 6.14, 45.89], [-7.33, 1.03, 45.78], [-7.74, 4.72, 45.15], [-2.21, 3.3, 44.49], [-1.51, 7.0, 43.97], [-4.52, 1.0, 43.33], [-4.92, 4.71, 42.7], [-7.61, 2.43, 42.57], [-6.79, 6.15, 42.29], [-0.94, 1.04, 42.16], [-1.31, 4.72, 41.51], [-4.34, 3.27, 40.9], [-3.7, 7.02, 40.31], [-6.83, 0.99, 39.66], [-7.04, 4.7, 39.2], [-1.2, 2.44, 38.93], [-0.3, 6.07, 38.55], [-3.0, 0.97, 38.49], [-3.43, 4.65, 38.01], [-6.32, 3.33, 37.38]], "relaxed_positions_A": [[-4.28, 0.0, 6.94], [-2.14, 1.24, 8.63], [-4.28, 2.47, 10.6], [-2.14, 3.71, 12.57], [-2.14, 1.24, 14.27], [-4.28, 2.47, 17.3], [-4.28, 0.0, 19.0], [-2.14, 1.24, 20.98], [-4.28, 2.47, 22.95], [-2.14, 3.71, 24.65], [-2.14, 1.24, 27.68], [-4.28, 2.47, 29.38], [-4.3, 7.41, 31.34], [-2.12, 1.28, 33.31], [-4.22, 2.46, 35.02], [-6.42, 3.71, 6.94], [-4.28, 4.95, 8.63], [-6.42, 6.18, 10.6], [-4.28, 7.42, 12.57], [-4.28, 4.94, 14.27], [-6.42, 6.18, 17.3], [-6.42, 3.71, 19.0], [-4.28, 4.94, 20.98], [-6.42, 6.18, 22.95], [-4.28, 7.42, 24.65], [-4.28, 4.94, 27.68], [-6.42, 6.18, 29.38], [-6.43, 3.7, 31.36], [-4.29, 4.97, 33.36], [-6.41, 6.19, 35.1], [-8.56, 0.0, 6.94], [-6.42, 1.24, 8.63], [-8.56, 2.47, 10.6], [-6.42, 3.71, 12.57], [-6.42, 1.24, 14.27], [-8.56, 2.47, 17.3], [-8.56, 0.0, 19.0], [-6.42, 1.24, 20.98], [0.0, 2.47, 22.95], [-6.42, 3.71, 24.65], [-6.42, 1.24, 27.68], [-8.56, 2.47, 29.38], [-8.54, 7.4, 31.36], [-6.47, 1.17, 33.35], [-0.05, 2.42, 35.06], [-2.14, 3.71, 6.94], [-8.56, 4.95, 8.63], [-2.14, 6.18, 10.6], [0.0, 7.42, 12.57], [0.0, 4.94, 14.27], [-2.14, 6.18, 17.3], [-2.14, 3.71, 19.0], [0.0, 4.94, 20.98], [-2.14, 6.18, 22.95], [0.0, 7.42, 24.65], [-8.56, 4.94, 27.68], [-2.14, 6.18, 29.38], [-2.13, 3.72, 31.39], [-8.55, 4.87, 33.37], [-2.13, 6.19, 35.02], [-8.05, 7.08, 62.19], [-2.34, 0.96, 61.26], [-2.79, 4.67, 60.88], [-5.51, 2.34, 60.83], [-4.58, 6.18, 60.49], [-7.39, 0.94, 60.32], [-7.52, 4.79, 59.77], [-2.1, 3.34, 59.03], [-1.47, 6.99, 58.47], [-4.53, 1.03, 57.86], [-4.86, 4.76, 57.22], [-7.57, 2.46, 57.13], [-6.75, 6.15, 56.8], [-0.88, 1.05, 56.7], [-1.28, 4.74, 56.06], [-4.32, 3.32, 55.41], [-3.62, 7.02, 54.88], [-6.63, 1.02, 54.24], [-7.03, 4.73, 53.61], [-1.14, 2.46, 53.51], [-0.33, 6.15, 53.17], [-3.03, 1.05, 53.06], [-3.43, 4.74, 52.43], [-6.47, 3.32, 51.77], [-5.77, 7.02, 51.25], [-0.22, 1.02, 50.61], [-0.61, 4.73, 49.98], [-3.29, 2.46, 49.87], [-2.48, 6.15, 49.53], [-5.18, 1.05, 49.43], [-5.58, 4.74, 48.79], [-0.05, 3.32, 48.14], [-7.92, 7.02, 47.61], [-2.37, 1.02, 46.98], [-2.76, 4.73, 46.35], [-5.44, 2.46, 46.24], [-4.63, 6.15, 45.9], [-7.32, 1.05, 45.8], [-7.73, 4.74, 45.16], [-2.2, 3.32, 44.51], [-1.5, 7.02, 43.98], [-4.52, 1.02, 43.34], [-4.91, 4.73, 42.71], [-7.63, 2.42, 42.57], [-6.79, 6.15, 42.29], [-0.96, 1.03, 42.14], [-1.3, 4.73, 41.5], [-4.36, 3.29, 40.9], [-3.7, 7.04, 40.32], [-6.83, 1.0, 39.67], [-7.03, 4.71, 39.22], [-1.22, 2.43, 38.9], [-0.3, 6.08, 38.55], [-3.04, 0.98, 38.47], [-3.45, 4.66, 38.04], [-6.34, 3.35, 37.38]], "largest_force_eV_per_A": 0.024}, "notes_on_the_results": {"warnings": ["Over the whole zone, and with spin–orbit coupling, HSE06 leaves Sb₂Te₃ next to no gap, so it has no band edges to line up."], "why_null": "Values of hse06_gap_eV, bare_ionisation_energy_eV, bare_electron_affinity_eV, valence_offset_eV, conduction_offset_eV and alignment that aren't known to be sound are left out."}, "run_times": ["structure search with the learned potential PET-MAD and D3 (116 atoms): 274 s on 16 vCPUs (AMD EPYC).", "r²SCAN+rVV10 potentials and edges of a bulk crystal in our DFT code, 2 runs (5 to 8 atoms): 5 to 6 s each on 16 vCPUs (AMD EPYC).", "HSE06 band edges of a bulk crystal in our DFT code, 2 runs (5 to 8 atoms): 10 to 23 s each on 16 vCPUs (AMD EPYC).", "r²SCAN+rVV10 relaxation of a slab in our DFT code, 3 runs (56 to 116 atoms): 30 to 224 s each on 16 vCPUs (AMD EPYC, Intel Xeon).", "r²SCAN+rVV10 single point of a slab in our DFT code, 3 runs (56 to 116 atoms): 61 to 403 s each on 16 vCPUs (AMD EPYC, Intel Xeon).", "HSE06 band edges of Sb₂Te₃, at listed points and over the zone, in our DFT code (5 atoms): 10 s on 16 vCPUs (AMD EPYC).", "HSE06 band edges of Sb₂Te₃ over the zone, without and with spin–orbit coupling, each started from r²SCAN, in our DFT code (5 atoms): 398 s on 16 vCPUs (Intel Xeon).", "HSE06 band edges of BaSe₃, at listed points and over the zone, in our DFT code (8 atoms): 22 s on 16 vCPUs (Intel Xeon)."]}